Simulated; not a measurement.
{"formula": "Na3CmI6", "space_group": "C2", "property": "magnetic ordering temperature, exchange couplings and magnons", "method": {"name": "r²SCAN+rVV10 fit to collinear orders' energies, with a classical Monte Carlo", "program": "The DFT code and UppASD 6.0.2", "known_error": "Our tests had too few crystals with such spins to give its error."}, "notes": ["These values belong to the calculated collinear order, which may well not be the real one, and another order would have others.", "The couplings are from the energies of collinear orders, with the relaxed crystal held. 14 runs were made, in cells of up to 40 atoms. The k-meshes have 9 to 18 points.", "The Curie–Weiss temperature is much rougher than an ordering temperature, and can have the wrong sign where couplings compete.", "With the same couplings, quantum spins S would have mean-field and Curie–Weiss temperatures (S + 1)/S times as large as these classical ones.", "The remaining notes are on the crystal's structure and ground state.", "Nearly all the compounds of Cm from which the hull is built are copies of like elements' compounds, so a missing competing phase is likelier than usual.", "The gap of a halide in r²SCAN+rVV10 is typically 25 to 35% too narrow, by our tests.", "With spin–orbit coupling a gap in r²SCAN+rVV10 is usually too narrow, so it needn't be nearer the real one than the gap without.", "r²SCAN+rVV10 can choose the wrong magnetic order, or give one to a crystal that really has none."], "caution": "Some of these results are doubtful; see the notes after them.", "values": {"curie_temperature_K": null}, "structure": {"cell": {"a": 7.785, "b": 13.439, "c": 7.72, "beta": 109.96}, "sites": [["Na", "2a", 0, 0, 0], ["Na", "2a", 0, 0.3351, 0], ["Na", "2b", 0, 0.8367, 0.5], ["Cm", "2a", 0, 0.6669, 0], ["I", "4c", 0.2456, 0.8289, 0.2492], ["I", "4c", 0.2417, 0.6678, 0.7549], ["I", "4c", 0.2461, 0.5056, 0.2483]], "relaxed_in": "r²SCAN+rVV10", "starting_structure": "a guess, made by putting other elements into another crystal's structure, with its cell estimated from like compounds, by learned potentials and a fit to DFT's volumes"}, "ground_state": {"method": "r²SCAN+rVV10", "program": "dft", "energy_above_hull_meV_per_atom": 11, "magnetic_order": "ferromagnetic", "kind_of_order_is_decided_in_this_method": false}, "notes_on_the_results": {"notes": ["Because of the f moments of Cm, none of the figures below is given as a value.", "They are fitted to E = −Σ J e·e over pairs of unit vectors, so a positive J favours parallel spins. There are 4 couplings, out to 8.9 Å, which take in those of longer bonds. The fit misses the energies by 0.00 meV per spin, where those energies span 0.07 meV per spin. The spins are Cm 7.0 μB, by the orders' net moments. Spin–orbit coupling is left out, and the functional describes the f moments of Cm badly, so what follows may be far from the truth. One of the orders lies 0.07 meV per spin below the calculated order.", "The chief couplings in meV, each with the first atom's number of such neighbours: Cm–Cm −0.01 (2 at 7.72 Å), −0.01 (4 at 7.77 Å), 0.00 (2 at 7.78 Å), −0.02 (2 at 8.90 Å).", "All of one atom's couplings add up to: Cm −0.08 meV.", "Cooled in UppASD, the model ends in another collinear order, 0.07 meV per spin below this order. In that state the Cm–Cm pairs at 7.77 Å that are parallel in this order have a mean cosine of −1.00, and the Cm–Cm pairs at 8.90 Å that are parallel in this order have a mean cosine of −1.00.", "In a classical Monte Carlo (UppASD) the cooled state orders at 0.16 K, against 0.23 K in mean field. That state isn't the collinear order that was calculated. The order's stiffness depends on distant couplings, which stand in for all longer ones, so the Monte Carlo's figure is rough. The Curie–Weiss temperature is −0.30 K for these classical spins.", "The remaining notes are on the crystal's structure and ground state.", "The magnetic order is undecided, since the lowest states are too close to rank with confidence. The spins lie 7.7 Å or more apart and hardly couple, so they would be paramagnetic at all but the lowest temperatures.", "The gap depends on the order: in r²SCAN+rVV10 and on the same k-points, another state, with opposed spins and no net moment, has a gap that is 0.10 eV wider."]}, "run_times": {"this_property": ["r²SCAN+rVV10 single point, 14 runs (spin-polarised): from 49 s (20 atoms, 12 k-points) to 6.3 min (40 atoms, 9 k-points) on 16 vCPUs, summing to 34 min.", "UppASD, classical Heisenberg Monte Carlo temperature scan with the model's ground state (1 spin and 5 couplings per cell, supercells of some thousands of spins): 21 s on 16 vCPUs (AMD EPYC).", "Together these used 9.3 vCPU-hours."]}}